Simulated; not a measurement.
{"series": "Paramagnetic pairs with N on a site of O in Hf₀.₅Zr₀.₅O₂ in hafnia's polar orthorhombic form, with Hf and Zr in alternate (001) planes, at the charge +3", "what_changes": "its partner (a small v is a vacancy)", "about": "These values are gathered from the members' own records, and the series may have further members that aren't given here. A pair of members is compared in the methods that have both. The methods disagree on it if two put it in opposite orders, each by more than any stated margin, and it's otherwise too close to tell if one is within that margin. Signs are counted likewise. A percentage is null where the mean size is within the margin. Agreement between methods doesn't show that they're right.", "quantities": [{"quantity": "the principal hyperfine coupling of ¹⁷⁷Hf, for the shell and along the axis where it's largest in HSE06, in MHz", "methods_and_checks": ["These are calculated by DFT in VASP, in HSE06, a dielectric-dependent PBE0, r²SCAN and PBEsol, all at HSE06's static structure, with no spin–orbit coupling. Even in the hybrids, a small isotropic part can be off by tens of per cent or more for that reason, as each record's tests on radicals show. Each cell has one k-point. For the same spin density a coupling goes as 1/S. Against measured couplings, HSE06's median error in size was 7% for nuclei other than transition-metal guests' own, which passed our check, and 39% for those, which missed it: d³ and d⁵ ions were too small, and the d⁷ and d⁸ ions of Co, Ni and Cu too large."], "members": [{"member": "Al_Hf, S = 1/2", "note": "on site 2 of O's 4 kinds (2 Hf and 1 Zr at a mean 2.11 Å in the crystal); a small coupling of Zr is rough", "HSE06": 5.5, "DD-PBE0": 5.95, "r²SCAN": 5.82, "PBEsol": 7.73}, {"member": "Al_Zr, S = 1/2", "note": "on site 1 of O's 4 kinds (1 Hf and 2 Zr at a mean 2.11 Å in the crystal); a small coupling of Zr is rough", "HSE06": 25.5, "DD-PBE0": 26.0, "r²SCAN": 26.9, "PBEsol": 29.0}, {"member": "Ga_Hf, S = 1/2", "note": "on site 1 of O's 4 kinds (1 Hf and 2 Zr at a mean 2.11 Å in the crystal); a small coupling of Zr is rough", "HSE06": 23.6, "DD-PBE0": 24.5, "r²SCAN": 25.8, "PBEsol": 27.9}, {"member": "N_O, S = 1/2", "note": "on site 2 of O's 4 kinds (2 Hf and 1 Zr at a mean 2.11 Å in the crystal) and site 3 of O's 4 kinds (2 Hf and 2 Zr at a mean 2.19 Å in the crystal); a small coupling of Zr is rough", "HSE06": 80.6, "DD-PBE0": 81.0, "r²SCAN": 79.2, "PBEsol": 80.9}, {"member": "Sc_Hf, S = 1/2", "note": "on site 2 of O's 4 kinds (2 Hf and 1 Zr at a mean 2.11 Å in the crystal); a small coupling of Zr is rough", "HSE06": -9.81, "DD-PBE0": -9.37, "r²SCAN": -11.9, "PBEsol": -7.99}, {"member": "Y_Hf, S = 1/2", "note": "on site 2 of O's 4 kinds (2 Hf and 1 Zr at a mean 2.11 Å in the crystal); a small coupling of Zr is rough", "HSE06": 27.6, "DD-PBE0": 28.1, "r²SCAN": 28.4, "PBEsol": 30.2}, {"member": "Y_Zr, S = 1/2", "note": "on site 1 of O's 4 kinds (1 Hf and 2 Zr at a mean 2.11 Å in the crystal); a small coupling of Zr is rough", "HSE06": -19.5, "DD-PBE0": -18.6, "r²SCAN": -17.8, "PBEsol": -13.9}], "agreement": {"margin": 1.0, "all methods": {"on_each_member's_sign": {"agree": 7, "disagree": 0}, "on_each_pair's_order": {"agree": 21, "disagree": 0}}, "DD-PBE0 against HSE06": {"on_each_member's_sign": {"agree": 7, "disagree": 0}, "on_each_pair's_order": {"agree": 21, "disagree": 0}, "mean_difference": 0.584, "mean_absolute_difference_as_percent_of_the_mean_size": 2.1, "mean_absolute_difference_in_changes_between_members_as_percent_of_their_mean_size": 0.6}, "r²SCAN against HSE06": {"on_each_member's_sign": {"agree": 7, "disagree": 0}, "on_each_pair's_order": {"agree": 21, "disagree": 0}, "mean_difference": 0.419, "mean_absolute_difference_as_percent_of_the_mean_size": 5.2, "mean_absolute_difference_in_changes_between_members_as_percent_of_their_mean_size": 5.1}, "PBEsol against HSE06": {"on_each_member's_sign": {"agree": 7, "disagree": 0}, "on_each_pair's_order": {"agree": 21, "disagree": 0}, "mean_difference": 2.91, "mean_absolute_difference_as_percent_of_the_mean_size": 10.6, "mean_absolute_difference_in_changes_between_members_as_percent_of_their_mean_size": 5.6}}}, {"quantity": "the principal hyperfine coupling of ¹⁷O, for the shell and along the axis where it's largest in HSE06, in MHz", "methods_and_checks": ["These are calculated by DFT in VASP, in HSE06, a dielectric-dependent PBE0, r²SCAN and PBEsol, all at HSE06's static structure, with no spin–orbit coupling. Even in the hybrids, a small isotropic part can be off by tens of per cent or more for that reason, as each record's tests on radicals show. Each cell has one k-point. For the same spin density a coupling goes as 1/S. Against measured couplings, HSE06's median error in size was 7% for nuclei other than transition-metal guests' own, which passed our check, and 39% for those, which missed it: d³ and d⁵ ions were too small, and the d⁷ and d⁸ ions of Co, Ni and Cu too large."], "members": [{"member": "Al_Hf, S = 1/2", "note": "on site 2 of O's 4 kinds (2 Hf and 1 Zr at a mean 2.11 Å in the crystal); a small coupling of Zr is rough", "HSE06": -106.0, "DD-PBE0": -103.0, "r²SCAN": -114.0, "PBEsol": -89.5}, {"member": "Al_Zr, S = 1/2", "note": "on site 1 of O's 4 kinds (1 Hf and 2 Zr at a mean 2.11 Å in the crystal); a small coupling of Zr is rough", "HSE06": -105.0, "DD-PBE0": -102.0, "r²SCAN": -114.0, "PBEsol": -88.5}, {"member": "Ga_Hf, S = 1/2", "note": "on site 1 of O's 4 kinds (1 Hf and 2 Zr at a mean 2.11 Å in the crystal); a small coupling of Zr is rough", "HSE06": -123.0, "DD-PBE0": -119.0, "r²SCAN": -131.0, "PBEsol": -102.0}, {"member": "N_O, S = 1/2", "note": "on site 2 of O's 4 kinds (2 Hf and 1 Zr at a mean 2.11 Å in the crystal) and site 3 of O's 4 kinds (2 Hf and 2 Zr at a mean 2.19 Å in the crystal); a small coupling of Zr is rough", "HSE06": -17.7, "DD-PBE0": -17.7, "r²SCAN": -20.3, "PBEsol": -18.3}, {"member": "Sc_Hf, S = 1/2", "note": "on site 2 of O's 4 kinds (2 Hf and 1 Zr at a mean 2.11 Å in the crystal); a small coupling of Zr is rough", "HSE06": -91.4, "DD-PBE0": -89.0, "r²SCAN": -98.3, "PBEsol": -76.0}, {"member": "Y_Hf, S = 1/2", "note": "on site 2 of O's 4 kinds (2 Hf and 1 Zr at a mean 2.11 Å in the crystal); a small coupling of Zr is rough", "HSE06": -100.0, "DD-PBE0": -97.3, "r²SCAN": -107.0, "PBEsol": -82.0}, {"member": "Y_Zr, S = 1/2", "note": "on site 1 of O's 4 kinds (1 Hf and 2 Zr at a mean 2.11 Å in the crystal); a small coupling of Zr is rough", "HSE06": -102.0, "DD-PBE0": -99.1, "r²SCAN": -109.0, "PBEsol": -83.7}], "agreement": {"margin": 1.0, "all methods": {"on_each_member's_sign": {"agree": 7, "disagree": 0}, "on_each_pair's_order": {"agree": 20, "disagree": 0, "too_close_to_tell": 1}}, "DD-PBE0 against HSE06": {"on_each_member's_sign": {"agree": 7, "disagree": 0}, "on_each_pair's_order": {"agree": 20, "disagree": 0, "too_close_to_tell": 1}, "mean_difference": 2.57, "mean_absolute_difference_as_percent_of_the_mean_size": 2.8, "mean_absolute_difference_in_changes_between_members_as_percent_of_their_mean_size": 3.9}, "r²SCAN against HSE06": {"on_each_member's_sign": {"agree": 7, "disagree": 0}, "on_each_pair's_order": {"agree": 20, "disagree": 0, "too_close_to_tell": 1}, "mean_difference": -6.93, "mean_absolute_difference_as_percent_of_the_mean_size": 7.5, "mean_absolute_difference_in_changes_between_members_as_percent_of_their_mean_size": 6.4}, "PBEsol against HSE06": {"on_each_member's_sign": {"agree": 7, "disagree": 0}, "on_each_pair's_order": {"agree": 20, "disagree": 0, "too_close_to_tell": 1}, "mean_difference": 15.0, "mean_absolute_difference_as_percent_of_the_mean_size": 16.5, "mean_absolute_difference_in_changes_between_members_as_percent_of_their_mean_size": 20.6}}}, {"quantity": "the principal hyperfine coupling of ⁹¹Zr, for the shell and along the axis where it's largest in HSE06, in MHz", "methods_and_checks": ["These are calculated by DFT in VASP, in HSE06, a dielectric-dependent PBE0, r²SCAN and PBEsol, all at HSE06's static structure, with no spin–orbit coupling. Even in the hybrids, a small isotropic part can be off by tens of per cent or more for that reason, as each record's tests on radicals show. Each cell has one k-point. For the same spin density a coupling goes as 1/S. Against measured couplings, HSE06's median error in size was 7% for nuclei other than transition-metal guests' own, which passed our check, and 39% for those, which missed it: d³ and d⁵ ions were too small, and the d⁷ and d⁸ ions of Co, Ni and Cu too large."], "members": [{"member": "Al_Hf, S = 1/2", "note": "on site 2 of O's 4 kinds (2 Hf and 1 Zr at a mean 2.11 Å in the crystal); a small coupling of Zr is rough", "HSE06": -20.0, "DD-PBE0": -20.3, "r²SCAN": -20.4, "PBEsol": -22.0}, {"member": "Al_Zr, S = 1/2", "note": "on site 1 of O's 4 kinds (1 Hf and 2 Zr at a mean 2.11 Å in the crystal); a small coupling of Zr is rough", "HSE06": -5.84, "DD-PBE0": -6.18, "r²SCAN": -5.87, "PBEsol": -7.18}, {"member": "Ga_Hf, S = 1/2", "note": "on site 1 of O's 4 kinds (1 Hf and 2 Zr at a mean 2.11 Å in the crystal); a small coupling of Zr is rough", "HSE06": -16.3, "DD-PBE0": -16.6, "r²SCAN": -16.6, "PBEsol": -18.8}, {"member": "N_O, S = 1/2", "note": "on site 2 of O's 4 kinds (2 Hf and 1 Zr at a mean 2.11 Å in the crystal) and site 3 of O's 4 kinds (2 Hf and 2 Zr at a mean 2.19 Å in the crystal); a small coupling of Zr is rough", "HSE06": 27.0, "DD-PBE0": 26.9, "PBEsol": 25.0}, {"member": "Sc_Hf, S = 1/2", "note": "on site 2 of O's 4 kinds (2 Hf and 1 Zr at a mean 2.11 Å in the crystal); a small coupling of Zr is rough", "HSE06": -25.8, "DD-PBE0": -26.2, "r²SCAN": -26.2, "PBEsol": -30.7}, {"member": "Y_Hf, S = 1/2", "note": "on site 2 of O's 4 kinds (2 Hf and 1 Zr at a mean 2.11 Å in the crystal); a small coupling of Zr is rough", "HSE06": 18.5, "DD-PBE0": 17.8, "r²SCAN": 15.6, "PBEsol": 16.1}, {"member": "Y_Zr, S = 1/2", "note": "on site 1 of O's 4 kinds (1 Hf and 2 Zr at a mean 2.11 Å in the crystal); a small coupling of Zr is rough", "HSE06": -21.0, "DD-PBE0": -21.6, "r²SCAN": -20.7, "PBEsol": -23.0}]}]}